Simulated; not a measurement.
{"material": "Fddd TiSi₂(001) on F-43m InP(110)", "family": "metals on semiconductors and insulators", "design": {"substrate": "InP", "film": "TiSi2", "fit": 1}, "method": "One abrupt interface between two stoichiometric slabs in vacuum, at 0 K, with the film strained to the substrate. Indices are on the axes of each space group's standard setting. Each crystal was relaxed beforehand in r²SCAN+rVV10 in VASP. The learned potential PET-MAD ranked its faces and endings, and with D3 chose the arrangement, and but for magnetic metals and some other magnets set the film's thinning and inner displacements and each slab's far face, which DFT holds as they are. r²SCAN+rVV10 in our DFT code (PAW, 480 eV, dipole correction) relaxed up to 6 Å on each side of the interface, and the same atoms of each slab alone, for up to three pairs of endings. The values are those of the pair with the highest work of separation less the cost of its two cuts, which is the potential's less what the bare slabs gain in DFT. Band edges are those of the unstrained bulk crystals in HSE06, plus any spin–orbit shift from r²SCAN in VASP, lined up by the atoms' potentials in each slab's middle, and followed to the interface along any field there.", "check_against_measurements": {"summary": "The barriers were compared with published measurements on 249 pairs, whatever face was measured and with a pair's two barriers related by its measured gap, and were 0.45 eV off for electrons and 0.53 for holes (root mean square), with the largest misses on wide gaps. Their differences between two substrates under one metal beat predicting none, though for electrons only narrowly without the gaps of over 5 eV, but those between two metals on one substrate didn't: they were 0.44 eV off against 0.38, though 70% of those measured at 0.2 eV or more had the right sign. The works were compared with those of 62 pairs, mostly from liquid drops on ceramics or glass and then raised by 28% (the median by which the solid metals' calculated surface energies exceed their liquids' measured surface tensions), and were 0.76 J/m² too high on average, most of all on nitrides, SiC and diamond, and their differences were worse than predicting none (1.04 against 0.54 J/m²). The dipole is unchecked. Where two metals' barriers were calculated to differ by 0.65 eV or more, the measured difference was typically a third of that, so a ranking of metals is the calculation's, and may not hold in real contacts. The 25 electron barriers that were calculated at 0.6 eV or less, with 1.5 eV or more for holes, were 0.5 eV too low on average. About a fifth of the library was added after this comparison: most of its magnets, ordered alloys and semimetals, every crystal of over 24 atoms, and those with Pr, Nd or a noble gas. Eleven electron barriers with those metals, seven of them Cr's, were then 0.77 eV off, or 0.43 without Cr on BN, which was 2.2 eV too low. Three more were stopped unfinished.", "properties": {"electron barrier": {"bar": "missed, with an error in a change of substrate of 0.63 eV, against a bar of 0.40 and 1.31 for predicting no change", "least_change_taken_as_resolved": "0.65 eV"}, "hole barrier": {"bar": "missed, with an error in a change of substrate of 0.80 eV, against a bar of 0.40 and 1.71 for predicting no change", "least_change_taken_as_resolved": "0.8 eV"}}, "failed": {"a barrier's change between two metals on one substrate": "an error of 0.44 eV, against a bar of 0.40 and 0.38 for predicting no change", "work of separation": "an error in a change of 1.04 J/m², against a bar of 0.45 and 0.54 for predicting no change"}}, "known_limit": "Against measurements of liquid metals on crystals with a gap, this method's works of separation did worse than predicting no change. They are those of ideal, clean faces, and can be many times the measured ones, above all on diamond, SiC and nitrides. Our DFT code often warns that a k-mesh, which is shifted off Γ, lacks the crystal's symmetry. For 107 bulk crystals with that warning, the HSE06 gaps were within 0.1 eV of VASP's. Its effect on the slabs is untested.", "warnings": ["Nothing tests how far the two crystals would react in time, or whether this interface could be grown. Other faces, endings or oxygen contents can give very different values."], "caution": "Some of these results are doubtful; see the notes after them.", "substrate": {"formula": "InP", "space_group": "F-43m", "lattice_lengths_A": [5.886, 5.886, 5.886], "face": "(110)", "cells_in_the_ending": 1, "outer_planes_before_relaxing": "InP, InP at 2.1 Å", "on_the_relaxed_bare_face": "each element's outermost atom lies at a depth of 0.0 Å for P and 0.7 Å for In", "hse06_gap_eV": 1.38, "r2scan_rvv10_gap_without_spin_orbit_coupling_eV": 1.06, "spin_orbit_coupling_included": true, "bare_ionisation_energy_eV": 5.61, "bare_electron_affinity_eV": 4.23}, "film": {"formula": "TiSi2", "space_group": "Fddd", "lattice_lengths_A": [4.777, 8.226, 8.508], "face": "(001)", "cells_in_the_ending": 1, "outer_planes_before_relaxing": "TiSi₂, TiSi₂ at 2.1 Å", "on_the_relaxed_bare_face": "each element's outermost atom lies at a depth of 0.0 Å for Si and 0.0 Å for Ti", "note": "The lattice lengths are the unstrained crystal's, and the bare levels the strained film's.", "bare_work_function_eV": 3.65}, "fit": "5 cells of TiSi₂(001) on 4 of InP(110), with [3-10] along [1-10], in 98.0 Å² and 178 atoms; the film is strained by +0.8% and −1.0% in the plane and +0.4% along its normal", "values": {"electron_barrier_eV": 0.6, "hole_barrier_eV": 0.78, "work_of_separation_J_per_m2": 1.45, "shortest_distance_across_A": 2.21, "interface_dipole_eV": -1.18}, "standard_errors": {}, "definitions": {"electron_barrier_eV": "The substrate's conduction edge less the Fermi level.", "hole_barrier_eV": "The Fermi level less the substrate's valence edge.", "work_of_separation_J_per_m2": "The energy to part the interface into two relaxed slabs, with the film still strained.", "shortest_distance_across_A": "The shortest distance between an atom of the substrate and one of the film.", "interface_dipole_eV": "How far joining raises the film's levels against the substrate's, from where a common vacuum level puts them."}, "search": ["the learned potential PET-MAD, with D3's dispersion, relaxed 32 placings, and has a work of separation of 1.59 J/m² for this one", "InP ends, before relaxing and in one cell of its face, in InP, InP at 2.1 Å", "TiSi₂ ends, before relaxing and in one cell of its face, in TiSi₂, TiSi₂ at 2.1 Å"], "other_endings": [], "bonding": "shortest distance across 2.21 Å (Si–P, the film's atom first); contacts within 1.17 times their covalent radii and 0.7 Å of both atoms' shortest: Si–P 5.1 per nm² at 2.21–2.39 Å, Ti–P 6.1 per nm² at 2.58–2.87 Å, Si–In 2.0 per nm² at 2.70–2.91 Å, Ti–In 3.1 per nm² at 2.89–3.04 Å", "structure": {"cell_A": [[-8.324, 0.0, 0.0], [-4.162, -11.772, 0.0], [0.0, 0.0, 48.0]], "symbols": "In P In P In P In P In P In P In P In P In P In P In P In P In P In P In P In P In P In P In P In P In P In P In P In P In P In P In P In P In P In P In P In P In P In P In P In P In P In P In P In P In P In P In P In P Ti Si Si Ti Si Si Ti Si Si Ti Si Si Ti Si Si Ti Si Si Ti Si Si Ti Si Si Ti Si Si Ti Si Si Ti Si Si Ti Si Si Ti Si Si Ti Si Si Ti Si Si Ti Si Si Ti Si Si Ti Si Si Ti Si Si Ti Si Si Ti Si Si Ti Si Si Ti Si Si Ti Si Si Ti Si Si Ti Si Si Ti Si Si Ti Si Si Ti Si Si Ti Si Si", "substrate_atoms": 88, "positions_from_the_learned_potential_A": [[-8.33, -6.3, 7.73], [-6.24, -1.65, 7.07], [-6.24, -2.96, 9.29], [-8.32, -4.42, 9.39], [-8.32, -5.91, 11.48], [-6.24, -1.5, 11.42], [-6.24, -2.94, 13.53], [-8.32, -4.41, 13.53], [-8.32, -5.89, 15.61], [-6.24, -1.47, 15.61], [-6.24, -2.94, 17.69], [-8.32, -4.41, 17.69], [-8.32, -5.89, 19.77], [-6.24, -1.47, 19.77], [-6.24, -2.94, 21.85], [-8.32, -4.41, 21.85], [-8.32, -5.86, 23.96], [-6.25, -1.46, 23.92], [-6.32, -2.73, 26.19], [-8.4, -4.31, 26.02], [-8.47, -6.03, 27.88], [-4.8, -2.62, 28.91], [-4.16, -6.3, 7.73], [-2.08, -1.65, 7.07], [-2.08, -2.96, 9.29], [-4.16, -4.42, 9.39], [-4.16, -5.91, 11.48], [-2.08, -1.5, 11.42], [-2.08, -2.94, 13.53], [-4.16, -4.41, 13.53], [-4.16, -5.89, 15.61], [-2.08, -1.47, 15.61], [-2.08, -2.94, 17.69], [-4.16, -4.41, 17.69], [-4.16, -5.89, 19.77], [-2.08, -1.47, 19.77], [-2.08, -2.94, 21.85], [-4.16, -4.41, 21.85], [-4.2, -5.9, 23.93], [-2.09, -1.47, 23.89], [-2.17, -2.73, 26.12], [-4.25, -4.27, 25.9], [-4.13, -5.9, 27.78], [-9.1, -2.62, 28.94], [-4.16, -0.42, 7.73], [-6.24, -7.54, 7.07], [-6.24, -8.84, 9.29], [-8.32, -10.31, 9.39], [-4.16, -0.02, 11.48], [-6.24, -7.39, 11.42], [-6.24, -8.83, 13.53], [-8.32, -10.3, 13.53], [-4.16, 0.0, 15.61], [-6.24, -7.36, 15.61], [-6.24, -8.83, 17.69], [-8.32, -10.3, 17.69], [-4.16, 0.0, 19.77], [-6.24, -7.36, 19.77], [-6.24, -8.83, 21.85], [-8.32, -10.3, 21.85], [-8.32, -11.77, 23.93], [-6.27, -7.42, 24.03], [-6.38, -8.98, 26.1], [-8.41, -10.53, 26.16], [-2.91, -0.46, 27.81], [-6.17, -7.47, 28.23], [-8.33, -0.42, 7.73], [-10.41, -7.54, 7.07], [-10.4, -8.84, 9.29], [-4.16, -10.31, 9.39], [-8.32, -0.02, 11.48], [-10.4, -7.39, 11.42], [-10.41, -8.83, 13.53], [-4.16, -10.3, 13.53], [0.0, 0.0, 15.61], [-10.41, -7.36, 15.61], [-10.41, -8.83, 17.69], [-4.16, -10.3, 17.69], [0.0, 0.0, 19.77], [-10.41, -7.36, 19.77], [-10.41, -8.83, 21.85], [-4.16, -10.3, 21.85], [-0.01, -0.02, 23.9], [-10.41, -7.36, 23.94], [-10.45, -8.97, 25.92], [-4.22, -10.44, 26.07], [-7.21, -0.24, 27.75], [-10.54, -7.56, 28.01], [-6.93, -3.76, 40.93], [-8.45, -1.42, 40.93], [-9.57, -3.75, 40.93], [-6.93, -1.41, 38.86], [-1.38, -1.38, 38.81], [-8.32, -3.78, 38.81], [-9.01, -2.58, 36.7], [-2.11, -4.96, 36.72], [-7.59, -0.2, 36.72], [-9.01, -4.93, 34.62], [-7.6, -2.54, 34.62], [-2.1, -2.61, 34.6], [-6.94, -3.75, 32.52], [-8.33, -1.44, 32.48], [-1.37, -3.73, 32.47], [-2.78, -3.76, 30.33], [-1.35, -1.09, 30.44], [-8.29, -4.05, 30.42], [-2.77, -6.11, 40.93], [-4.29, -3.77, 40.93], [-5.41, -6.1, 40.93], [-2.77, -3.76, 38.86], [-5.54, -3.73, 38.81], [-4.16, -6.14, 38.81], [-4.85, -4.94, 36.7], [-6.27, -7.32, 36.72], [-3.43, -2.56, 36.72], [-4.84, -7.3, 34.63], [-3.44, -4.9, 34.61], [-6.26, -4.97, 34.61], [-2.75, -6.11, 32.52], [-4.15, -3.77, 32.48], [-5.52, -6.09, 32.52], [-6.93, -6.24, 30.4], [-5.55, -4.03, 30.46], [-4.17, -6.13, 30.47], [-6.93, -8.47, 40.93], [-8.45, -6.13, 40.93], [-9.57, -8.46, 40.93], [-6.93, -6.12, 38.86], [-9.7, -6.09, 38.81], [-8.32, -8.49, 38.81], [-9.01, -7.29, 36.7], [-10.43, -9.67, 36.72], [-7.59, -4.91, 36.72], [-9.01, -9.66, 34.63], [-7.59, -7.29, 34.6], [-10.42, -7.32, 34.62], [-6.89, -8.46, 32.44], [-8.32, -6.16, 32.53], [-9.71, -8.46, 32.53], [-11.06, -8.46, 30.33], [-9.62, -6.2, 30.46], [-8.46, -8.52, 30.46], [-11.09, -10.82, 40.93], [-4.29, -8.48, 40.93], [-5.41, -10.81, 40.93], [-11.09, -8.47, 38.86], [-5.54, -8.44, 38.81], [-4.16, -10.85, 38.81], [-4.85, -9.65, 36.7], [-2.11, -0.25, 36.72], [-3.43, -7.27, 36.72], [-0.69, -0.22, 34.61], [-3.44, -9.62, 34.6], [-6.27, -9.68, 34.59], [-11.1, -10.83, 32.48], [-4.12, -8.5, 32.51], [-5.51, -10.77, 32.47], [-6.94, -10.73, 30.35], [-5.37, -8.49, 30.24], [-4.16, -10.78, 30.27], [-2.77, -1.4, 40.93], [-8.45, -10.83, 40.93], [-5.41, -1.39, 40.93], [-6.93, -10.82, 38.86], [-9.7, -10.8, 38.81], [-4.16, -1.43, 38.81], [-4.85, -0.23, 36.7], [-6.27, -2.61, 36.72], [-7.59, -9.62, 36.72], [-4.85, -2.58, 34.62], [-3.43, -0.19, 34.59], [-6.26, -0.25, 34.6], [-2.78, -1.41, 32.49], [-8.35, -10.84, 32.48], [-5.56, -1.38, 32.49], [-6.94, -1.42, 30.32], [-9.7, -10.76, 30.31], [-4.23, -1.08, 30.43]], "relaxed_positions_A": [[-8.33, -6.3, 7.73], [-6.24, -1.65, 7.07], [-6.24, -2.96, 9.29], [-8.32, -4.42, 9.39], [-8.32, -5.91, 11.48], [-6.24, -1.5, 11.42], [-6.24, -2.94, 13.53], [-8.32, -4.41, 13.53], [-8.32, -5.89, 15.61], [-6.24, -1.47, 15.61], [-6.24, -2.94, 17.69], [-8.32, -4.41, 17.69], [-8.32, -5.89, 19.77], [-6.24, -1.47, 19.77], [-6.24, -2.94, 21.85], [-8.32, -4.41, 21.85], [-8.32, -5.86, 23.96], [-6.24, -1.45, 23.9], [-6.38, -2.67, 26.16], [-8.43, -4.27, 25.99], [-8.31, -5.91, 27.89], [-4.76, -2.66, 28.92], [-4.16, -6.3, 7.73], [-2.08, -1.65, 7.07], [-2.08, -2.96, 9.29], [-4.16, -4.42, 9.39], [-4.16, -5.91, 11.48], [-2.08, -1.5, 11.42], [-2.08, -2.94, 13.53], [-4.16, -4.41, 13.53], [-4.16, -5.89, 15.61], [-2.08, -1.47, 15.61], [-2.08, -2.94, 17.69], [-4.16, -4.41, 17.69], [-4.16, -5.89, 19.77], [-2.08, -1.47, 19.77], [-2.08, -2.94, 21.85], [-4.16, -4.41, 21.85], [-4.19, -5.89, 23.94], [-2.08, -1.45, 23.87], [-2.23, -2.72, 26.08], [-4.3, -4.27, 25.91], [-4.03, -5.9, 27.8], [-9.09, -2.66, 28.97], [-4.16, -0.42, 7.73], [-6.24, -7.54, 7.07], [-6.24, -8.84, 9.29], [-8.32, -10.31, 9.39], [-4.16, -0.02, 11.48], [-6.24, -7.39, 11.42], [-6.24, -8.83, 13.53], [-8.32, -10.3, 13.53], [-4.16, 0.0, 15.61], [-6.24, -7.36, 15.61], [-6.24, -8.83, 17.69], [-8.32, -10.3, 17.69], [-4.16, 0.0, 19.77], [-6.24, -7.36, 19.77], [-6.24, -8.83, 21.85], [-8.32, -10.3, 21.85], [-8.32, -11.76, 23.93], [-6.27, -7.4, 24.01], [-6.38, -8.95, 26.08], [-8.39, -10.53, 26.17], [-2.94, -0.5, 27.82], [-6.12, -7.48, 28.22], [-8.33, -0.42, 7.73], [-10.41, -7.54, 7.07], [-10.4, -8.84, 9.29], [-4.16, -10.31, 9.39], [-8.32, -0.02, 11.48], [-10.4, -7.39, 11.42], [-10.41, -8.83, 13.53], [-4.16, -10.3, 13.53], [0.0, 0.0, 15.61], [-10.41, -7.36, 15.61], [-10.41, -8.83, 17.69], [-4.16, -10.3, 17.69], [0.0, 0.0, 19.77], [-10.41, -7.36, 19.77], [-10.41, -8.83, 21.85], [-4.16, -10.3, 21.85], [-0.0, 0.0, 23.91], [-10.41, -7.36, 23.95], [-10.42, -8.95, 25.95], [-4.21, -10.4, 26.08], [-7.23, -0.23, 27.76], [-10.39, -7.48, 28.04], [-6.93, -3.76, 41.02], [-8.45, -1.42, 41.02], [-9.57, -3.75, 41.02], [-6.93, -1.41, 38.95], [-1.38, -1.39, 38.9], [-8.32, -3.79, 38.9], [-9.01, -2.59, 36.79], [-2.11, -4.97, 36.81], [-7.59, -0.21, 36.81], [-9.01, -4.94, 34.7], [-7.61, -2.55, 34.69], [-2.11, -2.63, 34.67], [-6.93, -3.75, 32.6], [-8.33, -1.44, 32.52], [-1.36, -3.74, 32.53], [-2.78, -3.7, 30.38], [-1.37, -1.13, 30.46], [-8.25, -4.05, 30.47], [-2.77, -6.12, 41.02], [-4.29, -3.78, 41.02], [-5.41, -6.11, 41.02], [-2.77, -3.77, 38.95], [-5.54, -3.74, 38.9], [-4.16, -6.14, 38.9], [-4.85, -4.94, 36.79], [-6.27, -7.32, 36.81], [-3.43, -2.56, 36.81], [-4.84, -7.3, 34.7], [-3.43, -4.9, 34.67], [-6.26, -4.98, 34.7], [-2.74, -6.14, 32.56], [-4.18, -3.77, 32.52], [-5.53, -6.1, 32.58], [-6.94, -6.26, 30.45], [-5.59, -4.02, 30.49], [-4.2, -6.13, 30.49], [-6.93, -8.47, 41.02], [-8.45, -6.13, 41.02], [-9.57, -8.46, 41.02], [-6.93, -6.12, 38.95], [-9.7, -6.09, 38.9], [-8.32, -8.5, 38.9], [-9.01, -7.3, 36.79], [-10.43, -9.68, 36.81], [-7.59, -4.92, 36.81], [-9.01, -9.67, 34.71], [-7.59, -7.29, 34.68], [-10.42, -7.32, 34.69], [-6.88, -8.47, 32.49], [-8.33, -6.17, 32.6], [-9.69, -8.46, 32.59], [-11.04, -8.48, 30.32], [-9.57, -6.25, 30.5], [-8.46, -8.55, 30.52], [-11.09, -10.83, 41.02], [-4.29, -8.49, 41.02], [-5.41, -10.82, 41.02], [-11.09, -8.48, 38.95], [-5.54, -8.45, 38.9], [-4.16, -10.85, 38.9], [-4.85, -9.65, 36.79], [-2.11, -0.26, 36.81], [-3.43, -7.27, 36.81], [-0.69, -0.23, 34.69], [-3.43, -9.63, 34.67], [-6.27, -9.69, 34.67], [-11.1, -10.82, 32.53], [-4.12, -8.51, 32.55], [-5.49, -10.78, 32.54], [-6.93, -10.76, 30.45], [-5.36, -8.42, 30.28], [-4.2, -10.82, 30.33], [-2.77, -1.41, 41.02], [-8.45, -10.84, 41.02], [-5.41, -1.4, 41.02], [-6.93, -10.83, 38.95], [-9.7, -10.8, 38.9], [-4.16, -1.43, 38.9], [-4.85, -0.24, 36.79], [-6.27, -2.61, 36.81], [-7.59, -9.63, 36.81], [-4.86, -2.59, 34.69], [-3.43, -0.2, 34.67], [-6.27, -0.26, 34.67], [-2.79, -1.42, 32.52], [-8.37, -10.83, 32.55], [-5.55, -1.39, 32.53], [-6.94, -1.46, 30.35], [-9.66, -10.8, 30.38], [-4.24, -1.13, 30.45]], "largest_force_eV_per_A": 0.041}, "notes_on_the_results": {"warnings": ["The joined cell has rearranged, moving an atom of P in InP by 2.1 Å, and another search could end elsewhere."]}, "run_times": ["structure search with the learned potential PET-MAD and D3 (178 atoms): 229 s on 16 vCPUs (AMD EPYC).", "r²SCAN+rVV10 potentials and edges of a bulk crystal in our DFT code (2 atoms): 13 s on 16 vCPUs (Intel Xeon).", "HSE06 band edges of a bulk crystal in our DFT code (2 atoms): 19 s on 16 vCPUs (Intel Xeon).", "r²SCAN+rVV10 relaxation of a slab in our DFT code, 3 runs (88 to 178 atoms): 90 to 498 s each on 16 vCPUs (Intel Xeon).", "r²SCAN+rVV10 single point of a slab in our DFT code (178 atoms): 260 s on 60 vCPUs (Intel Xeon).", "r²SCAN+rVV10 single point of a slab in our DFT code, 2 runs (88 to 90 atoms): 47 to 277 s each on 16 vCPUs (Intel Xeon)."]}